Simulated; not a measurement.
{"series": "Reactions with H2O2 in the gas: protolysis, by its H–OOH, at a precursor's Me-amd", "what_changes": "the precursor, which may be a fragment of one or the product of its earlier exchanges, and may never have been made", "about": "These values are gathered from the members' own records, and the series may have further members that aren't given here. A pair of members is compared in the methods that have both. The methods disagree on it if two put it in opposite orders, each by more than any stated margin, and it's otherwise too close to tell if one is within that margin. Signs are counted likewise. A percentage is null where the mean size is within the margin. Agreement between methods doesn't show that they're right.", "quantities": [{"quantity": "the reaction's enthalpy at 298 K, in kJ/mol", "methods_and_checks": ["Single points in def2-TZVPD in PySCF, on ωB97X-D3(BJ) structures (or in a few cases ωB97X-V's) that the learned potential OrbMol-v2 proposed, with harmonic thermal terms. Each is one reaction of free molecules in the gas, which was listed by rule, and the pair may react faster in another way. Against measurements on small molecules, ωB97M-V missed three of our five marks. Its reaction enthalpies are off by 7 kJ/mol on average (8%) in 27 cases with no transition metal, which passed, and by 20 (24%) in 14 with one, which missed. Its 16 rates of abstraction are off threefold on average, which passed. Its 12 other rates are off twentyfold, and their changes between like cases by 106%, which missed. The worst are its only two of transition metals: Ti(NMe2)4 with NH3 is ten million times too slow, for no known reason, and Fe(CO)4 with H2, which changes spin, 20,000 times too fast. Its 20 activation energies are off by 7 kJ/mol (42%), which missed. In that order CCSD(T), which lacks that Ti case, is off by 6%, 16%, elevenfold, eightfold and 21%. Four more cases have no calculated rate. Nearly all the rates are of silanes and germanes, and none is of Mo, W, Ru, Rh or Ir, nor of an exchange between centres, a silylation, an addition to an oxo or a transfer of O."], "members": [{"member": "Ru(Me-amd)2(CO)2 + H2O2 → Ru(Me-amd)(OOH)(CO)2 + HMe-amd (Me-amd is N,N'-dimethylacetamidinate, C4H9N2)", "ωB97M-V": 64.9, "PW6B95-D3(BJ)": 61.8, "PBE0-D3(BJ)": 67.8, "r²SCAN-D4": 50.5}, {"member": "Sc(Me-amd)3 + H2O2 → Sc(Me-amd)2(OOH) + HMe-amd (Me-amd is N,N'-dimethylacetamidinate, C4H9N2)", "note": "Its own record has doubts.", "ωB97M-V": -14.2, "PW6B95-D3(BJ)": -17.1, "PBE0-D3(BJ)": -13.1, "r²SCAN-D4": -22.1}], "agreement": {"margin": 4.0, "all methods": {"on_each_member's_sign": {"agree": 2, "disagree": 0}, "on_each_pair's_order": {"agree": 1, "disagree": 0}}, "PW6B95-D3(BJ) against ωB97M-V": {"on_each_member's_sign": {"agree": 2, "disagree": 0}, "on_each_pair's_order": {"agree": 1, "disagree": 0}, "mean_difference": -3.0, "mean_absolute_difference_as_percent_of_the_mean_size": 7.6, "mean_absolute_difference_in_changes_between_members_as_percent_of_their_mean_size": 0.3}, "PBE0-D3(BJ) against ωB97M-V": {"on_each_member's_sign": {"agree": 2, "disagree": 0}, "on_each_pair's_order": {"agree": 1, "disagree": 0}, "mean_difference": 2.0, "mean_absolute_difference_as_percent_of_the_mean_size": 5.1, "mean_absolute_difference_in_changes_between_members_as_percent_of_their_mean_size": 2.3}, "r²SCAN-D4 against ωB97M-V": {"on_each_member's_sign": {"agree": 2, "disagree": 0}, "on_each_pair's_order": {"agree": 1, "disagree": 0}, "mean_difference": -11.2, "mean_absolute_difference_as_percent_of_the_mean_size": 28.2, "mean_absolute_difference_in_changes_between_members_as_percent_of_their_mean_size": 8.2}}}, {"quantity": "the enthalpy of the fastest path's highest saddle over the free reactants at 298 K, in kJ/mol", "methods_and_checks": ["Single points in def2-TZVPD in PySCF, on ωB97X-D3(BJ) structures (or in a few cases ωB97X-V's) that the learned potential OrbMol-v2 proposed, with harmonic thermal terms. Each is one reaction of free molecules in the gas, which was listed by rule, and the pair may react faster in another way. Against measurements on small molecules, ωB97M-V missed three of our five marks. Its reaction enthalpies are off by 7 kJ/mol on average (8%) in 27 cases with no transition metal, which passed, and by 20 (24%) in 14 with one, which missed. Its 16 rates of abstraction are off threefold on average, which passed. Its 12 other rates are off twentyfold, and their changes between like cases by 106%, which missed. The worst are its only two of transition metals: Ti(NMe2)4 with NH3 is ten million times too slow, for no known reason, and Fe(CO)4 with H2, which changes spin, 20,000 times too fast. Its 20 activation energies are off by 7 kJ/mol (42%), which missed. In that order CCSD(T), which lacks that Ti case, is off by 6%, 16%, elevenfold, eightfold and 21%. Four more cases have no calculated rate. Nearly all the rates are of silanes and germanes, and none is of Mo, W, Ru, Rh or Ir, nor of an exchange between centres, a silylation, an addition to an oxo or a transfer of O."], "members": [{"member": "Ru(Me-amd)2(CO)2 + H2O2 → Ru(Me-amd)(OOH)(CO)2 + HMe-amd (Me-amd is N,N'-dimethylacetamidinate, C4H9N2)", "ωB97M-V": 21.2, "PW6B95-D3(BJ)": 26.0, "PBE0-D3(BJ)": 22.5, "r²SCAN-D4": 9.6}, {"member": "Sc(Me-amd)3 + H2O2 → Sc(Me-amd)2(OOH) + HMe-amd (Me-amd is N,N'-dimethylacetamidinate, C4H9N2)", "note": "Its own record has doubts.", "ωB97M-V": -58.2, "PW6B95-D3(BJ)": -56.9, "PBE0-D3(BJ)": -57.4, "r²SCAN-D4": -75.3}], "agreement": {"margin": 4.0, "all methods": {"on_each_member's_sign": {"agree": 2, "disagree": 0}, "on_each_pair's_order": {"agree": 1, "disagree": 0}}, "PW6B95-D3(BJ) against ωB97M-V": {"on_each_member's_sign": {"agree": 2, "disagree": 0}, "on_each_pair's_order": {"agree": 1, "disagree": 0}, "mean_difference": 3.05, "mean_absolute_difference_as_percent_of_the_mean_size": 7.7, "mean_absolute_difference_in_changes_between_members_as_percent_of_their_mean_size": 4.4}, "PBE0-D3(BJ) against ωB97M-V": {"on_each_member's_sign": {"agree": 2, "disagree": 0}, "on_each_pair's_order": {"agree": 1, "disagree": 0}, "mean_difference": 1.05, "mean_absolute_difference_as_percent_of_the_mean_size": 2.6, "mean_absolute_difference_in_changes_between_members_as_percent_of_their_mean_size": 0.6}, "r²SCAN-D4 against ωB97M-V": {"on_each_member's_sign": {"agree": 2, "disagree": 0}, "on_each_pair's_order": {"agree": 1, "disagree": 0}, "mean_difference": -14.3, "mean_absolute_difference_as_percent_of_the_mean_size": 36.1, "mean_absolute_difference_in_changes_between_members_as_percent_of_their_mean_size": 6.9}}}]}